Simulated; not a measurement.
{"formula": "RbHg2F8", "space_group": "P-1", "property": "altermagnetism and spin splitting", "method": {"name": "r²SCAN", "program": "dft", "known_error": "Its classing of a given order agreed with a second analysis for all 137 antiferromagnets in our tests, so it is as sure as the calculated order and structure."}, "notes": ["These values belong to the calculated collinear order, which may well not be the real one, and another order would have others.", "The values leave out spin–orbit coupling.", "The remaining notes are on the crystal's structure and ground state.", "Without a U, r²SCAN can turn an insulating oxide or halide with moments into a metal.", "r²SCAN can give a metal moments that are too large, or that the real one lacks, and can choose the wrong order."], "caution": "The crystal's structure or ground state is in some doubt; see the notes after the results.", "values": {"is_altermagnet": false, "largest_spin_moment_within_a_sphere_μB": 0.16}, "structure": {"cell": {"a": 4.486, "b": 6.557, "c": 6.754, "alpha": 61.72, "beta": 86.75, "gamma": 85.52}, "sites": [["Rb", "1a", 0, 0, 0], ["Hg", "2i", 0.425, 0.3363, 0.3121], ["F", "2i", 0.0647, 0.2694, 0.508], ["F", "2i", 0.2215, 0.5997, 0.8959], ["F", "2i", 0.4028, 0.0417, 0.2959], ["F", "2i", 0.4435, 0.6528, 0.2804]], "relaxed_in": "r²SCAN", "starting_structure": "a guess, made by putting other elements into another crystal's structure, and relaxing or resizing it with learned potentials"}, "ground_state": {"method": "r²SCAN", "program": "dft", "energy_above_hull_meV_per_atom": 0, "magnetic_order": "antiferromagnetic", "kind_of_order_is_decided_in_this_method": false}, "notes_on_the_results": {"notes": ["In the calculated order, spins are parallel out to 3.76 Å, and opposed in all of the Hg–Hg pairs at 3.93 Å and in all at 4.13 Å. The real crystal's pattern can be another.", "It isn't an altermagnet, since a translation takes one spin's atoms to the other's, which makes the two spins' bands the same at every k-point. None of the orders that were searched is one.", "The remaining notes are on the crystal's structure and ground state.", "The crystal's relaxation began in space group P1 with 11 atoms in the primitive cell, and ended within 0.03 Å of the higher symmetry of space group P-1.", "Learned potentials relaxed some other structures of this formula and put them higher, and DFT didn't calculate them, so one may still be lower.", "The magnetic order is undecided, since the lowest states are too close to rank with confidence.", "The ground state's Fermi level lies about 0.3 eV above a gap of about 1.2 eV, with 2 electrons between them for every 22 atoms."]}}